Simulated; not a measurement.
{"series": "Local modes of C_O–Ca_Hf in monoclinic HfO₂, by charge", "what_changes": "the charge", "about": "These values are gathered from the members' own records, and the series may have further members that aren't given here. A pair of members is compared in the methods that have both. The methods disagree on it if two put it in opposite orders, each by more than any stated margin, and it's otherwise too close to tell if one is within that margin. Signs are counted likewise. A percentage is null where the mean size is within the margin. Agreement between methods doesn't show that they're right.", "quantities": [{"quantity": "the harmonic wavenumber of the highest local vibrational mode of the defect's light atoms and their neighbours, in cm⁻¹", "methods_and_checks": ["Plane-wave PAW DFT in VASP, by finite displacements, in cells of 64 to 224 sites. Each method relaxes the defect itself, on one fixed lattice. A mode counts as local only outside the host's phonon bands, so a defect with none may still vibrate faster than one whose mode lies in a gap between them. Another method's value is for the mode that is highest in r²SCAN, though it may not be that method's own highest. It's r²SCAN's value times their ratio, which may be from a smaller cell or fewer k-points. A small v is a vacancy. For modes of heavier atoms, r²SCAN passed a check against 45 measured lines in semiconductors, with none in an oxide. It found no mode for one. Its harmonic values of the rest were 2.0% off on average and 9% at worst, and its changes between defects in one host were 8% off, with the right sign in 269 of the 270 that were over 3%. HSE06 was about 2% off, and PBEsol and RPBE 3 to 4% too low."], "members": [{"member": "-1", "note": "In r²SCAN it lies 7% above the host's phonon bands. The light atom with the largest share is C (74%), which is nearest to O at 1.48 Å and Hf at 2.15 Å.", "r²SCAN": 881.0, "HSE06": 918.0, "PBEsol": 906.0, "RPBE": 878.0}, {"member": "+2", "note": "In r²SCAN it lies 59% above the host's phonon bands. The light atom with the largest share is C (61%), which is nearest to O at 1.29 Å and O at 1.33 Å.", "r²SCAN": 1306.0, "HSE06": 1371.0, "PBEsol": 1285.0, "RPBE": 1273.0}], "agreement": {"margin": 10.0, "all methods": {"on_each_member's_sign": {"agree": 2, "disagree": 0}, "on_each_pair's_order": {"agree": 1, "disagree": 0}}, "HSE06 against r²SCAN": {"on_each_member's_sign": {"agree": 2, "disagree": 0}, "on_each_pair's_order": {"agree": 1, "disagree": 0}, "mean_difference": 51.0, "mean_absolute_difference_as_percent_of_the_mean_size": 4.7, "mean_absolute_difference_in_changes_between_members_as_percent_of_their_mean_size": 6.6}, "PBEsol against r²SCAN": {"on_each_member's_sign": {"agree": 2, "disagree": 0}, "on_each_pair's_order": {"agree": 1, "disagree": 0}, "mean_difference": 2.0, "mean_absolute_difference_as_percent_of_the_mean_size": 2.1, "mean_absolute_difference_in_changes_between_members_as_percent_of_their_mean_size": 10.8}, "RPBE against r²SCAN": {"on_each_member's_sign": {"agree": 2, "disagree": 0}, "on_each_pair's_order": {"agree": 1, "disagree": 0}, "mean_difference": -18.0, "mean_absolute_difference_as_percent_of_the_mean_size": 1.6, "mean_absolute_difference_in_changes_between_members_as_percent_of_their_mean_size": 7.1}}}]}